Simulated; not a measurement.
{"series": "Adsorption of the chlorosilanes on amorphous Al₂O₃ with 7.2 F per nm²", "what_changes": "the number of Cl", "about": "These values are gathered from the members' own records, and the series may have further members that aren't given here. A pair of members is compared in the methods that have both. The methods disagree on it if two put it in opposite orders, each by more than any stated margin, and it's otherwise too close to tell if one is within that margin. Signs are counted likewise. A percentage is null where the mean size is within the margin. Agreement between methods doesn't show that they're right.", "quantities": [{"quantity": "adsorption energy, in eV", "methods_and_checks": ["Plane-wave PAW DFT, with one adsorbate in a periodic slab's cell. A learned potential proposed the poses, r²SCAN+rVV10 relaxed the best, and the other functionals took its lowest structure, which they relaxed again on metals and left as it was elsewhere, so another form may be lower in them. Each value is for the lowest structure found in which the adsorbate stays whole, counted from the clean slab and the free adsorbate, and is negative for binding. A member that reacted in every start, or in effect in its lowest structure, is missing. Reactions weren't searched for and no barrier was calculated, so a member with no remark on a lower product may be only metastable too. Members can also differ in their cell, as each one's coverage shows, and unlike surfaces in their slab's thickness and in how fully they're ended."], "members": [{"member": "SiH4", "note": "0.9 per nm²; H partly bonded to the surface's Al at 1.98 Å; counted from a metastable form of the clean slab; its class is unchecked against measurements", "r²SCAN+rVV10": -0.45, "rev-vdW-DF2": -0.4, "RPBE-D3": -0.39, "HSE06-D3": -0.52, "ωB97M-V": -0.46}, {"member": "SiH2Cl2", "note": "0.9 per nm²; Cl bonded to the surface's Al at 2.52 Å; counted from a metastable form of the clean slab; its class is unchecked against measurements", "r²SCAN+rVV10": -0.73, "rev-vdW-DF2": -0.65, "RPBE-D3": -0.62, "HSE06-D3": -0.8, "ωB97M-V": -0.77}, {"member": "SiHCl3", "note": "0.9 per nm²; Cl bonded to the surface's Al at 2.59 Å; counted from a metastable form of the clean slab; the search also met a lower product of a reaction, at -1.33 eV in r²SCAN+rVV10; its class is unchecked against measurements", "r²SCAN+rVV10": -0.71, "rev-vdW-DF2": -0.61, "RPBE-D3": -0.58, "HSE06-D3": -0.79, "ωB97M-V": -0.74}, {"member": "SiCl4", "note": "0.9 per nm²; Cl partly bonded to the surface's Al at 2.72 Å; counted from a metastable form of the clean slab; its class is unchecked against measurements", "r²SCAN+rVV10": -0.61, "rev-vdW-DF2": -0.52, "RPBE-D3": -0.53, "HSE06-D3": -0.74, "ωB97M-V": -0.66}], "agreement": {"margin": 0.05, "all methods": {"on_each_member's_sign": {"agree": 4, "disagree": 0}, "on_each_pair's_order": {"agree": 4, "disagree": 0, "too_close_to_tell": 2}}, "rev-vdW-DF2 against r²SCAN+rVV10": {"on_each_member's_sign": {"agree": 4, "disagree": 0}, "on_each_pair's_order": {"agree": 5, "disagree": 0, "too_close_to_tell": 1}, "mean_difference": 0.08, "mean_absolute_difference_as_percent_of_the_mean_size": 12.8, "mean_absolute_difference_in_changes_between_members_as_percent_of_their_mean_size": 17.0}, "RPBE-D3 against r²SCAN+rVV10": {"on_each_member's_sign": {"agree": 4, "disagree": 0}, "on_each_pair's_order": {"agree": 4, "disagree": 0, "too_close_to_tell": 2}, "mean_difference": 0.095, "mean_absolute_difference_as_percent_of_the_mean_size": 15.2, "mean_absolute_difference_in_changes_between_members_as_percent_of_their_mean_size": 25.5}, "HSE06-D3 against r²SCAN+rVV10": {"on_each_member's_sign": {"agree": 4, "disagree": 0}, "on_each_pair's_order": {"agree": 4, "disagree": 0, "too_close_to_tell": 2}, "mean_difference": -0.0875, "mean_absolute_difference_as_percent_of_the_mean_size": 14.0, "mean_absolute_difference_in_changes_between_members_as_percent_of_their_mean_size": 20.2}, "ωB97M-V against r²SCAN+rVV10": {"on_each_member's_sign": {"agree": 4, "disagree": 0}, "on_each_pair's_order": {"agree": 5, "disagree": 0, "too_close_to_tell": 1}, "mean_difference": -0.0325, "mean_absolute_difference_as_percent_of_the_mean_size": 5.2, "mean_absolute_difference_in_changes_between_members_as_percent_of_their_mean_size": 13.8}}}]}